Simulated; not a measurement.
{"formula": "Sc4CCl6", "space_group": "Pbam", "property": "Bader charges", "method": {"name": "r²SCAN, with Bader's analysis of the density", "program": "our DFT code", "known_error": "In our tests on over 100 crystals, our DFT code's and VASP's mean charges of an element differed by 0.01 e in the median, and by about 0.3 e at most, in perchlorates, where our DFT code's match a calculation with all the electrons."}, "notes": ["A Bader charge is not an oxidation state: in a salt it's usually smaller, and in an alloy it also counts how the atoms share the space.", "Our own script averages the atoms' charges, and gives any maximum of the density on a bond between two like atoms of a non-metal or metalloid to those atoms.", "Electrons between the atoms, as in an electride, count as an atom's unless the density has a maximum there."], "values": {"mean_charges_e": {"Sc": 1.74, "C": -2.38, "Cl": -0.76}, "mean_basin_volumes_Å3": {"Sc": 10.3, "C": 18.9, "Cl": 28.2}}, "structure": {"cell": {"a": 11.87, "b": 11.988, "c": 3.531}, "sites": [["Sc", "4g", 0.1309, 0.1367, 0], ["Sc", "4h", 0.0938, 0.9119, 0.5], ["C", "2a", 0, 0, 0], ["Cl", "4g", 0.213, 0.8005, 0], ["Cl", "4h", 0.0369, 0.2589, 0.5], ["Cl", "4h", 0.2409, 0.5503, 0.5]], "relaxed_in": "r²SCAN", "starting_structure": "a guess, made by putting other elements into another crystal's structure, and relaxing or resizing it with learned potentials"}, "ground_state": {"method": "r²SCAN", "program": "our DFT code", "energy_above_hull_meV_per_atom": 0, "magnetic_order": "none"}, "notes_on_the_results": {"notes": ["The basins leave out 9% of the cell, where the density is under 0.001 electrons per bohr³."]}, "run_times": {"this_property": ["Our DFT code, r²SCAN single point with Bader charges (22 atoms, 180 k-points): 20 s on 16 vCPUs (Intel Xeon)."]}}